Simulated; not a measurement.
{"what": "One Ar atom of 25 eV hits α-cristobalite SiO₂(101) with 4.9 single silanols per nm², along the normal, as an ion from a plasma would", "aimed_at": "a point 0.1 Å from the highest Si atom", "series": "Other records change one of the energy, the projectile, the angle, the aim and the surface.", "method": "Born–Oppenheimer dynamics on r²SCAN forces from plane-wave PAW DFT in VASP, at a cutoff of 400 eV, with the PAW files O_GW_new, Si_GW, H_GW and Ar_GW, the Γ point, Gaussian smearing of 0.08 eV and no dipole correction. Our script moved the atoms by velocity Verlet, with a varying time step. The slab was relaxed in r²SCAN, to forces of 0.03 eV/Å, and starts at rest, with no thermal or zero-point motion. The Ar arrives as a neutral atom with 25 eV far from the surface, and stands for an ion that has been neutralised on its way in. The atoms at the slab's back are on weak springs, with friction and a mass of at least 16 daltons, so that they take up the shock as a deep solid would. Atoms over 5.1 Å to the side of the first contact have a weaker friction, which takes up what would have spread sideways, unless the projectile has touched them or they're off their sites. Spin-polarised states are tried as atoms come loose. They're also tried every 70 steps while a bond is broken. From 243 fs on, up to 32 more trials come every four steps while a recoil of B, C, N, O, S, Se, Mo or W that has been torn from its bonds has no moment, or has come back with a high spin (when a lower one is tried), and up to 20 of them every ten steps while a bond is broken and there's no spin. A torn recoil counts as loose. If a trial's state is lower, and the atom or group that gains the moment is loose, that gets the difference back as motion, having been pulled back by too high a state. Otherwise the difference is lost. Whatever comes clear of the slab is taken out of the cell, and its energy is corrected for the rest of its way by calculating it and the slab apart. The run ends 60 fs after the last atom had 1 eV or was on its way out, or at a limit of time or steps. It goes on for up to 510 fs after the hardest collision while a halogen, or a projectile heavier than He, is driven in and most of the energy is potential, since it may then rebound. If a bond has changed, an atom other than H is over 2 Å from its place, or the slab has gained or lost an atom, it's then relaxed with its back held, which is a sudden quench.", "surface": "The slab was cut from the bulk crystal, with two sheets of tetrahedra. Its lowest layers are held at the bulk's places, and their cut bonds are capped with H. Its top was annealed with the learned potential PET-MAD-S 1.6, and r²SCAN+rVV10 then chose among several forms. The cell is Si₃₂O₆₄H₁₆, over 163 Å², and 8.3 Å thick. Here only 40 atoms count as its back, and the rest are free.", "known_errors": "This is one trajectory, and no yield or mean. The first collision changes smoothly with the aim and the energy, but what leaves and what damage stays can change wholly with a shift of a few tenths of an Å, as a real surface's vibrations would bring. The surface is undamaged, where one under a plasma is soon disordered. The electrons stay in their ground state, so an ion's neutralisation energy and any heating of the electrons are left out. Along the part of its path that lies no more than 1 Å outside the slab, Lindhard and Scharff's formula puts the projectile's loss to them at 0.7 eV (3% of its energy), which is only a rough guide for so slow an atom, and ignores the slab's gap, which should lessen it. The usual cells' sizes and frictions were tested with the learned potential NEP89 and a ZBL repulsion, on 780 impacts of Ar at 25 to 75 eV on 13 surfaces, against cells of about 800 to 1,500 atoms, which for the amorphous ones were wider but no deeper. The projectile's fate was the same in 97%, and the energy that it kept differed by a mean 0.4% of the impact's. Where either cell lost an atom off its top, both lost as many in about 70%. The counts of broken bonds differed by 28% of their mean. This sort of impact hasn't been checked against measurements.", "doubts": ["Some of these results are doubtful; see the notes after them."], "depths": "Depths count down from the host's top, which is the highest atom of its own elements in the slab at rest, outside any loose molecule, and are negative above that. Bonds are judged by distance.", "first_atoms_near_the_line_of_flight_in_r²SCAN": [{"atom": "O", "depth_Å": 0.0, "off_the_line_by_Å": 0.87, "bonded_to": "1 Si and 1 H", "its_shortest_bond_Å": 0.97, "Bader_charge_e": -1.57}, {"atom": "H", "depth_Å": -0.12, "off_the_line_by_Å": 1.68, "bonded_to": "1 O", "its_shortest_bond_Å": 0.97, "Bader_charge_e": 0.78}, {"atom": "Si", "depth_Å": 1.42, "off_the_line_by_Å": 0.1, "bonded_to": "4 O", "its_shortest_bond_Å": 1.62, "Bader_charge_e": 3.22}, {"atom": "O", "depth_Å": 1.32, "off_the_line_by_Å": 1.52, "bonded_to": "2 Si", "its_shortest_bond_Å": 1.62, "Bader_charge_e": -1.61}], "outcome_in_r²SCAN": "The Ar is reflected, and keeps 2.25 eV (9.0% of its energy). Nothing else leaves within 315 fs. No bond is left broken or new.", "the_trajectory_in_r²SCAN": {"fs": 315, "steps": 234, "the_projectile's_greatest_depth_Å": 0.14, "its_closest_approaches_Å": {"H": 2.17, "O": 1.72, "Si": 1.91}, "what_came_clear": [{"what": "Ar", "through": "the top", "clear_after_fs": 218, "kinetic_energy_far_away_eV": 2.25, "degrees_from_the_normal": 55, "turned_by_degrees": 125, "cost_of_the_rest_of_its_way_when_taken_out_eV": 0.01}], "greatest_kinetic_energy_of_one_of_the_slab's_atoms_eV": {"Si": {"in_the_trajectory": 1.9, "from_a_head-on_collision_of_two_free_atoms": 24.24}, "O": {"in_the_trajectory": 9.69, "from_a_head-on_collision_of_two_free_atoms": 20.42}, "H": {"in_the_trajectory": 0.78, "from_a_head-on_collision_of_two_free_atoms": 2.4}}, "where_the_energy_is_at_the_end_eV": {"the_motion_of_all_that_left": 2.24, "the_motion_of_all_that_stayed": 5.27, "potential_energy": 4.46, "taken_up_by_friction": 13.8, "lost_by_the_total's_error": -0.79}, "some_steps": {"columns": ["fs", "the projectile's depth, Å", "its kinetic energy, eV", "its nearest atom, Å", "the slab's kinetic energy, eV", "the potential energy, eV"], "rows": [[1.2, -3.19, 25.0, "O 3.31", 0.0, 0.0], [7.1, -2.54, 24.83, "O 2.69", 0.0, 0.16], [13.0, -1.9, 23.34, "O 2.11", 0.06, 1.57], [20.4, -1.18, 15.46, "O 1.72", 2.93, 6.62], [28.4, -0.6, 9.96, "Si 2.16", 10.61, 4.4], [39.4, -0.05, 4.05, "O 1.90", 10.44, 10.54], [60.8, 0.09, 1.65, "O 2.51", 8.77, 14.6], [100.4, -0.56, 2.23, "O 3.39", 8.2, 12.93], [139.4, -1.25, 2.21, "O 3.10", 9.83, 8.91], [178.4, -1.97, 2.23, "O 3.14", 7.79, 8.8], [217.0, -2.7, 2.26, "O 3.69", 7.64, 7.13], [257.1, null, null, null, 6.99, 5.72], [297.5, null, null, null, 5.19, 5.35]]}}, "the_hardest_collision": {"about": "The step with the greatest force on the projectile, before anything had left. Its potential energy counts from the slab at rest and the projectile far away, and is a single point in each method on r²SCAN's structures.", "fs": 20.4, "depth_Å": -1.18, "nearest_atom": "O", "distance_Å": 1.72, "r²SCAN_force_eV_per_Å": 20.4, "the_projectile's_kinetic_energy_eV": 15.46, "potential_energy_eV": {"r²SCAN": 6.62, "r²SCAN+rVV10": 6.53, "PBEsol": 6.25, "RPBE": 6.92}, "the_methods'_spread": "0.67 eV, which is 3% of the impact's energy"}, "starting_structure": {"about": "36 atoms at and beneath the first contact, relaxed in r²SCAN. All places are in Cartesian Å, with x and y from the aim, and z from the host's top. The line of flight crosses x = y = 0 at z = -1.42.", "cell": [[12.857, 0.0, 0.0], [-2.052, 12.692, 0.0], [0.0, 0.0, 22.3]], "r²SCAN_gap_on_these_k-points_eV": 6.69, "atoms": ["H -0.07 -1.68 0.12", "H -3.79 1.50 0.12", "H -2.81 -1.01 0.08", "H 0.92 -4.19 0.08", "O -0.40 -0.77 0.00", "O -4.13 2.40 0.00", "O 3.32 -3.95 0.00", "O -3.71 -0.95 -0.28", "O 0.02 -4.12 -0.28", "O 1.16 0.98 -1.32", "O -2.57 4.16 -1.32", "O 4.89 -2.19 -1.32", "Si -0.09 -0.03 -1.42", "Si 3.63 -3.21 -1.42", "Si -3.82 3.14 -1.42", "Si -3.91 -1.63 -1.76", "Si 1.50 4.72 -1.76", "Si -0.18 -4.80 -1.76", "O -1.42 0.83 -1.77", "O 2.30 -2.35 -1.77", "O 2.34 3.34 -1.84", "O -3.06 -3.01 -1.84", "O -0.05 4.34 -2.03", "O 3.68 1.16 -2.03", "Si 2.21 1.78 -2.26", "Si -1.52 4.95 -2.26", "O 0.13 -1.14 -2.59", "O -3.60 2.03 -2.59", "Si 1.15 -2.36 -2.90", "Si -2.58 0.81 -2.90", "O -3.38 -0.60 -2.91", "O 0.35 -3.77 -2.91", "O 1.73 1.59 -3.80", "O -1.90 1.04 -4.35", "O 1.83 -2.13 -4.35", "O -1.06 -0.93 -5.89"]}, "notes_on_the_results": {"doubts": ["The total energy rose by up to 0.80 eV (3% of the impact's energy)."]}, "run_times": ["r²SCAN relaxation in VASP (112 atoms): 920 s on 32 vCPUs (AMD EPYC).", "single points of a free atom or molecule in VASP, in several spin states (r²SCAN) (1 atoms): 32 s on 16 vCPUs (AMD EPYC).", "a leg of a r²SCAN trajectory in VASP, 2 runs (113 atoms): 2,329 to 7,270 s each on 32 vCPUs (AMD EPYC).", "single points in VASP (r²SCAN, r²SCAN+rVV10, PBEsol, RPBE), 2 runs (112 to 113 atoms): 190 to 237 s each on 32 vCPUs (AMD EPYC).", "single points of a free atom or molecule in VASP, in several spin states (r²SCAN, r²SCAN+rVV10, PBEsol, RPBE) (1 atoms): 54 s on 16 vCPUs (AMD EPYC).", "r²SCAN single point in VASP, with Bader's charges by critic2 (112 atoms): 141 s on 32 vCPUs (AMD EPYC)."]}